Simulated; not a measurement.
{"property": "how strain changes a point defect's energies", "host": "germanium", "formula": "Ge", "defect": "Mg on a site of Ge", "symbol": "Mg_Ge", "method": "Plane-wave PAW DFT, in a supercell of 256 sites with one k-point away from Γ, Gaussian smearing of 0.01 eV and no symmetry, at 0 K and without vibrations, dispersion or spin–orbit coupling. Each charge starts from its own lowest site, structure and spin, which a search of many sites, rebonded shapes and random moves had found in r²SCAN and HSE06, without strain. HSE06 relaxed the atoms to 0.005 eV/Å without strain, and to 0.01 at each strain of the series. DD-r²SCAN and r²SCAN each moved the atoms again, without strain. Each method has its own lattice and elastic constants, and its cutoff's middle is 390 eV in HSE06, 450 eV in DD-r²SCAN and 450 eV in r²SCAN. DD-r²SCAN is a dielectric-dependent global hybrid on r²SCAN, whose 5.8% of exact exchange is the inverse of r²SCAN's optical permittivity. Each relaxed cell was searched for lower electronic states, with an open shell's net spin held. A strained one starts from the unstrained structure and magnetic order, so another form may come lower under strain. Dipoles come from the stress less the perfect supercell's, averaged over the defect's own symmetry. Charged formation energies have Kumagai and Oba's correction, with r²SCAN's static permittivity and its slope in the strain. Their dipoles take the band edge's own slope, in place of the program's estimated offset.", "known_error": "Against measurements, and as a share of their mean size, HSE06 missed the volumes of 12 dopants in Si, Ge, GaAs and diamond by 20% on average, the pressure shifts of 16 levels in Si, Ge, GaAs and InP by 19%, and the traceless dipoles of 6 defects in Si and diamond by 26%, with every clear sign right. Most of those levels' shifts are largely the band's own. No other host was checked, and so no oxide or nitride.", "definitions": "Strain and stress are positive in tension. The conventional cell's a lies along x and its b in the plane of x and y, and tensors are listed as xx, yy, zz, yz, xz and xy. The elastic dipole is minus the formation energy's slope in the strain, with the atoms' chemical potentials fixed. The relaxation volume is that energy's slope in the pressure, where 1 Å³ is 6.24 meV/GPa. It's the crystal's change of volume at a fixed number of sites. An atom's listed neighbours are only its nearest, and may leave out bonds that are over about a tenth longer. A charged defect's values depend on where its electrons go, and have the Fermi level tied to the valence band's top unless they name the conduction band. Where a strain splits either edge, dipoles and slopes take its mean, while the series takes the highest valence state and the lowest conduction one. Germanium's gap and conduction edge are taken at L, as in the real crystal, though a method can put Γ lower. Under biaxial strain the crystal is a film on the named plane with a free face, and under uniaxial stress a bar along the named direction with free sides, both by linear elasticity. Slopes are for the printed orientation under each equivalent plane or direction. The series takes at each sign the one that lowers the energy most, as if the defect could turn. Each charge is oriented and turned by itself, so the difference of two charges' printed slopes needn't be a level's.", "notes": ["In this host relaxation volumes, and the slopes that follow from them, depend on the supercell's size. In r²SCAN a larger supercell changed 9 of 13 tested states' relaxation volumes in this host by 12 to 36%."], "host_crystal": {"space_group": "Fd-3m", "a_b_c_Å": {"HSE06": [5.686, 5.686, 5.686], "DD-r²SCAN": [5.667, 5.667, 5.667], "r²SCAN": [5.676, 5.676, 5.676]}, "volume_per_atom_Å3": {"HSE06": 22.98, "DD-r²SCAN": 22.75, "r²SCAN": 22.86}, "bulk_modulus_GPa": {"HSE06": 72, "DD-r²SCAN": 74, "r²SCAN": 72}, "elastic_constants_in_HSE06_GPa": {"C11": 128, "C12": 44, "C44": 68}, "band_gap_eV": {"HSE06": 0.74, "DD-r²SCAN": 0.67, "r²SCAN": 0.43}, "gap_under_pressure_meV_per_GPa": {"HSE06": 50.6, "DD-r²SCAN": 48.3, "r²SCAN": 46.5}, "dipole_to_add_per_unit_charge_for_the_conduction_band_in_HSE06_eV": [3.7, 3.7, 3.7, 0.0, 0.0, 0.0]}, "states": [{"charge": -1, "net_spin_μB": 1, "structure_in_HSE06": {"point_group_within_0.04_Å": "3m", "in_words": "One Mg has 4 Ge at 2.52 to 2.63 Å, and lies on a site of Ge, which in the perfect crystal has 4 neighbours at a mean 2.46 Å. The largest moments, in μB, are 0.26 on Ge.", "nearest_atoms_Å": ["Mg 0.00 0.00 0.00", "Ge 1.46 -1.45 -1.45", "Ge -1.45 1.46 -1.45", "Ge -1.45 -1.45 1.46", "Ge 1.52 1.52 1.52"]}, "Bader_charges_and_volumes_in_HSE06": "Mg +1.48 e and 7.5 Å³", "elastic_dipole_eV": {"HSE06": [5.1, 5.1, 5.1, -2.2, -2.2, -2.2], "DD-r²SCAN": [5.1, 5.1, 5.1, -2.3, -2.3, -2.3], "r²SCAN": [4.9, 4.9, 4.9, -2.3, -2.3, -2.3]}, "relaxation_volume_Å3": {"HSE06": 11.4, "DD-r²SCAN": 11.0, "r²SCAN": 11.0}, "relaxation_volume_with_the_Fermi_level_at_the_conduction_band_Å3": {"HSE06": 3.3, "DD-r²SCAN": 3.3, "r²SCAN": 3.5}, "slopes_of_the_formation_energy": {"meV_per_%_of_biaxial_strain": {"(0 0 1), (0 1 0), (1 0 0)": {"HSE06": -67, "DD-r²SCAN": -66, "r²SCAN": -64}}, "meV_per_%_of_strain_under_uniaxial_stress": {"[1 1 0], [0 1 1], [1 0 1]": {"HSE06": -10, "DD-r²SCAN": -9, "r²SCAN": -8}, "[1 -1 0], [1 0 -1], [0 1 -1]": {"HSE06": -55, "DD-r²SCAN": -56, "r²SCAN": -55}}}}, {"charge": -2, "net_spin_μB": 0, "structure_in_HSE06": {"point_group_within_0.04_Å": "-43m", "in_words": "One Mg has 4 Ge at 2.51 Å, and lies on a site of Ge, which in the perfect crystal has 4 neighbours at a mean 2.46 Å.", "nearest_atoms_Å": ["Mg 0.00 0.00 0.00", "Ge 1.45 -1.45 -1.45", "Ge -1.45 1.45 -1.45", "Ge -1.45 -1.45 1.45", "Ge 1.45 1.45 1.45"]}, "Bader_charges_and_volumes_in_HSE06": "Mg +1.50 e and 7.0 Å³", "elastic_dipole_eV": {"HSE06": [5.7, 5.7, 5.7, 0.0, 0.0, 0.0], "DD-r²SCAN": [5.6, 5.6, 5.6, 0.0, 0.0, 0.0], "r²SCAN": [5.4, 5.4, 5.4, 0.0, 0.0, 0.0]}, "relaxation_volume_Å3": {"HSE06": 12.6, "DD-r²SCAN": 12.1, "r²SCAN": 12.0}, "relaxation_volume_with_the_Fermi_level_at_the_conduction_band_Å3": {"HSE06": -3.7, "DD-r²SCAN": -3.4, "r²SCAN": -2.9}, "slopes_of_the_formation_energy": {"meV_per_%_of_biaxial_strain": {"(0 0 1), (0 1 0), (1 0 0)": {"HSE06": -74, "DD-r²SCAN": -73, "r²SCAN": -70}}, "meV_per_%_of_strain_under_uniaxial_stress": {"[1 1 0], [1 -1 0], [1 0 -1], [0 1 1], [1 0 1], [0 1 -1]": {"HSE06": -36, "DD-r²SCAN": -36, "r²SCAN": -34}}}}], "levels": [{"transition": "(-1/-2)", "above_the_valence_band_eV": {"HSE06": 0.19, "DD-r²SCAN": 0.17, "r²SCAN": 0.09}, "growth_of_its_distance_from_the_valence_band_meV_per_GPa": {"HSE06": 7, "DD-r²SCAN": 7, "r²SCAN": 6}, "growth_of_its_distance_from_the_conduction_band_meV_per_GPa": {"HSE06": 43, "DD-r²SCAN": 42, "r²SCAN": 40}}], "agreement_of_the_methods": "Each of the defect's volumes and slopes has 3 methods. Of the 11 that aren't close to zero, they agree on every sign, and their range is a median 5% of the largest size. They agree on the order of the charges' volumes.", "series_in_HSE06": {"hydrostatic_pressure": {"volume_change_%": [-1.5, 0.0, 1.5], "pressure_GPa": [1.13, 0.0, -1.04], "band_gap_eV": [0.796, 0.74, 0.686], "charge_-1": {"change_in_formation_energy_meV": [77, 0, -78], "mean_distance_from_Mg_to_its_4_nearest_Ge_Å": [2.534, 2.548, 2.562]}, "charge_-2": {"change_in_formation_energy_meV": [84, 0, -85], "mean_distance_from_Mg_to_its_4_nearest_Ge_Å": [2.501, 2.514, 2.527]}, "(-1/-2)_above_the_valence_band_eV": [0.2, 0.193, 0.185]}, "biaxial_strain_on_(0 0 1)_unless_another_is_named": {"strain_%": [-2.0, -1.0, 0.0, 1.0, 2.0], "stress_GPa": [-3.05, -1.47, 0.0, 1.36, 2.62], "volume_change_per_unit_strain": 1.3, "band_gap_eV": [0.715, 0.735, 0.74, 0.598, 0.45], "rise_of_the_valence_top_beyond_its_mean_slope_meV": [101, 48, 0, 91, 179], "what_spin–orbit_coupling_would_add_to_that_rise_meV": [1, 0, 0, -35, -54], "charge_-1": {"change_in_formation_energy_meV": [-36, 2, 0, -172, -368], "mean_distance_from_Mg_to_its_4_nearest_Ge_Å": [2.517, 2.532, 2.548, 2.557, 2.562]}, "charge_-2": {"change_in_formation_energy_meV": [-72, -27, 0, -259, -520], "mean_distance_from_Mg_to_its_4_nearest_Ge_Å": [2.492, 2.503, 2.514, 2.526, 2.538]}, "(-1/-2)_above_the_valence_band_eV": [0.157, 0.164, 0.193, 0.106, 0.041]}, "uniaxial_stress_along_[1 1 0]_unless_another_is_named": {"strain_%": [-1.0, 0.0, 1.0], "stress_GPa": [-1.42, 0.0, 1.35], "volume_change_per_unit_strain": 0.64, "band_gap_eV": [0.639, 0.74, 0.616], "rise_of_the_valence_top_beyond_its_mean_slope_meV": [68, 0, 44], "what_spin–orbit_coupling_would_add_to_that_rise_meV": [-27, 0, -12], "charge_-1": {"direction": ["[1 1 0]", null, "[1 -1 0]"], "change_in_formation_energy_meV": [-73, 0, -100], "mean_distance_from_Mg_to_its_4_nearest_Ge_Å": [2.538, 2.548, 2.553]}, "charge_-2": {"change_in_formation_energy_meV": [-103, 0, -126], "mean_distance_from_Mg_to_its_4_nearest_Ge_Å": [2.509, 2.514, 2.52]}, "(-1/-2)_above_the_valence_band_eV": [0.163, 0.193, 0.167]}}, "run_times": ["HSE06 relaxation and search for lower states of the perfect supercell, in the DFT code (256 atoms): 84 s on one H200.", "HSE06 relaxation and search for lower states, in the DFT code, 2 runs (256 atoms): 83 to 144 s each on one H200.", "HSE06 relaxations and searches for lower states under strain of the perfect supercell, in the DFT code, 4 runs (256 atoms): 146 to 266 s each on one H200.", "HSE06 relaxations and searches for lower states under strain, in the DFT code (256 atoms): 751 s on one H200.", "HSE06 relaxations and searches for lower states under strain, in the DFT code (256 atoms): 635 s on one H100.", "DD-r²SCAN relaxation and search for lower states of the perfect supercell, in the DFT code (256 atoms): 108 s on one H200.", "DD-r²SCAN relaxation and search for lower states, in the DFT code, 2 runs (256 atoms): 99 to 131 s each on one H200.", "r²SCAN relaxation and search for lower states of the perfect supercell, in the DFT code (256 atoms): 252 s on 32 vCPUs (AMD EPYC).", "r²SCAN relaxation and search for lower states, in the DFT code, 2 runs (256 atoms): 415 to 843 s each on 32 vCPUs (AMD EPYC)."]}